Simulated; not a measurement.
{"series": "Adsorption of the hydrides of Ge, As, Se and Br on chlorinated monoclinic HfO₂(-111), with 2.3 terminal Cl and 6.9 bridging Cl per nm²", "what_changes": "the element", "about": "These values are gathered from the members' own records, and the series may have further members that aren't given here. A pair of members is compared in the methods that have both. The methods disagree on it if two put it in opposite orders, each by more than any stated margin, and it's otherwise too close to tell if one is within that margin. Signs are counted likewise. A percentage is null where the mean size is within the margin. Agreement between methods doesn't show that they're right.", "quantities": [{"quantity": "adsorption energy, in eV", "methods_and_checks": ["Plane-wave PAW DFT, with one adsorbate in a periodic slab's cell. A learned potential proposed the poses, r²SCAN+rVV10 relaxed the best, and the other functionals took its lowest structure, which they relaxed again on metals and left as it was elsewhere, so another form may be lower in them. Each value is for the lowest structure found in which the adsorbate stays whole, counted from the clean slab and the free adsorbate, and is negative for binding. A member that reacted in every start, or in effect in its lowest structure, is missing. Reactions weren't searched for and no barrier was calculated, so a member with no remark on a lower product may be only metastable too. Members can also differ in their cell, as each one's coverage shows, and unlike surfaces in their slab's thickness and in how fully they're ended."], "members": [{"member": "GeH4", "note": "0.8 per nm²; no bond to the surface; its class is unchecked against measurements", "r²SCAN+rVV10": -0.19, "rev-vdW-DF2": -0.18, "RPBE-D3": -0.22, "HSE06-D3": -0.29, "ωB97M-V": -0.23}, {"member": "AsH3", "note": "0.8 per nm²; no bond to the surface; its class is unchecked against measurements", "r²SCAN+rVV10": -0.22, "rev-vdW-DF2": -0.2, "RPBE-D3": -0.24, "HSE06-D3": -0.34, "ωB97M-V": -0.27}, {"member": "HBr", "note": "0.8 per nm²; hydrogen-bonded; its class is unchecked against measurements", "r²SCAN+rVV10": -0.28, "rev-vdW-DF2": -0.26, "RPBE-D3": -0.26, "HSE06-D3": -0.35, "ωB97M-V": -0.27}], "agreement": {"margin": 0.05, "all methods": {"on_each_member's_sign": {"agree": 3, "disagree": 0}, "on_each_pair's_order": {"agree": 0, "disagree": 0, "too_close_to_tell": 3}}, "rev-vdW-DF2 against r²SCAN+rVV10": {"on_each_member's_sign": {"agree": 3, "disagree": 0}, "on_each_pair's_order": {"agree": 2, "disagree": 0, "too_close_to_tell": 1}, "mean_difference": 0.0167, "mean_absolute_difference_as_percent_of_the_mean_size": 7.2, "mean_absolute_difference_in_changes_between_members_as_percent_of_their_mean_size": 11.1}, "RPBE-D3 against r²SCAN+rVV10": {"on_each_member's_sign": {"agree": 3, "disagree": 0}, "on_each_pair's_order": {"agree": 0, "disagree": 0, "too_close_to_tell": 3}, "mean_difference": -0.01, "mean_absolute_difference_as_percent_of_the_mean_size": 10.1, "mean_absolute_difference_in_changes_between_members_as_percent_of_their_mean_size": 55.6}, "HSE06-D3 against r²SCAN+rVV10": {"on_each_member's_sign": {"agree": 3, "disagree": 0}, "on_each_pair's_order": {"agree": 1, "disagree": 0, "too_close_to_tell": 2}, "mean_difference": -0.0967, "mean_absolute_difference_as_percent_of_the_mean_size": 42.0, "mean_absolute_difference_in_changes_between_members_as_percent_of_their_mean_size": 55.6}, "ωB97M-V against r²SCAN+rVV10": {"on_each_member's_sign": {"agree": 3, "disagree": 0}, "on_each_pair's_order": {"agree": 0, "disagree": 0, "too_close_to_tell": 3}, "mean_difference": -0.0267, "mean_absolute_difference_as_percent_of_the_mean_size": 14.5, "mean_absolute_difference_in_changes_between_members_as_percent_of_their_mean_size": 66.7}}}]}